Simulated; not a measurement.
{"material": "Fm-3m PaAs(100) on P6₃/m LaBr₃(10-11)", "family": "metals on semiconductors and insulators", "design": {"substrate": "LaBr3", "film": "PaAs", "fit": 1}, "method": "One abrupt interface between two stoichiometric slabs in vacuum, at 0 K, with the film strained to the substrate. Indices are on the axes of each space group's standard setting. Each crystal was relaxed beforehand in r²SCAN+rVV10 in VASP. The learned potential PET-MAD ranked its faces and endings, and with D3 chose the arrangement, and but for magnetic metals and some other magnets set the film's thinning and inner displacements and each slab's far face, which DFT holds as they are. r²SCAN+rVV10 in our DFT code (PAW, 480 eV, dipole correction) relaxed up to 6 Å on each side of the interface, and the same atoms of each slab alone, for up to three pairs of endings. The values are those of the pair with the highest work of separation less the cost of its two cuts, which is the potential's less what the bare slabs gain in DFT. Band edges are those of the unstrained bulk crystals in HSE06, plus any spin–orbit shift from r²SCAN in VASP, lined up by the atoms' potentials in each slab's middle, and followed to the interface along any field there.", "check_against_measurements": {"summary": "The barriers were compared with published measurements on 249 pairs, whatever face was measured and with a pair's two barriers related by its measured gap, and were 0.45 eV off for electrons and 0.53 for holes (root mean square), with the largest misses on wide gaps. Their differences between two substrates under one metal beat predicting none, though for electrons only narrowly without the gaps of over 5 eV, but those between two metals on one substrate didn't: they were 0.44 eV off against 0.38, though 70% of those measured at 0.2 eV or more had the right sign. The works were compared with those of 62 pairs, mostly from liquid drops on ceramics or glass and then raised by 28% (the median by which the solid metals' calculated surface energies exceed their liquids' measured surface tensions), and were 0.76 J/m² too high on average, most of all on nitrides, SiC and diamond, and their differences were worse than predicting none (1.04 against 0.54 J/m²). The dipole is unchecked. Where two metals' barriers were calculated to differ by 0.65 eV or more, the measured difference was typically a third of that, so a ranking of metals is the calculation's, and may not hold in real contacts. The 25 electron barriers that were calculated at 0.6 eV or less, with 1.5 eV or more for holes, were 0.5 eV too low on average. About a fifth of the library was added after this comparison: most of its magnets, ordered alloys and semimetals, every crystal of over 24 atoms, and those with Pr, Nd or a noble gas. Eleven electron barriers with those metals, seven of them Cr's, were then 0.77 eV off, or 0.43 without Cr on BN, which was 2.2 eV too low. Three more were stopped unfinished.", "properties": {"electron barrier": {"bar": "missed, with an error in a change of substrate of 0.63 eV, against a bar of 0.40 and 1.31 for predicting no change", "least_change_taken_as_resolved": "0.65 eV"}, "hole barrier": {"bar": "missed, with an error in a change of substrate of 0.80 eV, against a bar of 0.40 and 1.71 for predicting no change", "least_change_taken_as_resolved": "0.8 eV"}}, "failed": {"a barrier's change between two metals on one substrate": "an error of 0.44 eV, against a bar of 0.40 and 0.38 for predicting no change", "work of separation": "an error in a change of 1.04 J/m², against a bar of 0.45 and 0.54 for predicting no change"}}, "known_limit": "Against measurements of liquid metals on crystals with a gap, this method's works of separation did worse than predicting no change. They are those of ideal, clean faces, and can be many times the measured ones, above all on diamond, SiC and nitrides.", "warnings": ["Nothing tests how far the two crystals would react in time, or whether this interface could be grown. Other faces, endings or oxygen contents can give very different values."], "substrate": {"formula": "LaBr3", "space_group": "P6_3/m", "lattice_lengths_A": [7.973, 7.973, 4.515], "face": "(10-11)", "cells_in_the_ending": 1, "outer_planes_before_relaxing": "Br, Br at 0.4 Å, LaBr at 1.3 Å, LaBr at 2.1 Å", "on_the_relaxed_bare_face": "each element's outermost atom lies at a depth of 0.0 Å for Br and 1.5 Å for La", "hse06_gap_eV": 4.4, "r2scan_rvv10_gap_without_spin_orbit_coupling_eV": 3.61, "spin_orbit_coupling_included": true, "bare_ionisation_energy_eV": 7.69, "bare_electron_affinity_eV": 3.29}, "film": {"formula": "PaAs", "space_group": "Fm-3m", "lattice_lengths_A": [5.767, 5.767, 5.767], "face": "(100)", "cells_in_the_ending": 1, "outer_planes_before_relaxing": "PaAs, PaAs at 2.9 Å", "on_the_relaxed_bare_face": "each element's outermost atom lies at a depth of 0.0 Å for As and 0.4 Å for Pa", "note": "The lattice lengths are the unstrained crystal's, and the bare levels the strained film's.", "bare_work_function_eV": 3.3}, "fit": "4 cells of PaAs(100) on 1 of LaBr₃(10-11), with [01-1] along [1-210], in 65.8 Å² and 72 atoms; the film is strained by +1.1% and −2.2% in the plane and +0.4% along its normal", "values": {"electron_barrier_eV": 0.71, "hole_barrier_eV": 3.69, "work_of_separation_J_per_m2": 0.58, "shortest_distance_across_A": 2.87, "interface_dipole_eV": -0.71}, "standard_errors": {}, "definitions": {"electron_barrier_eV": "The substrate's conduction edge less the Fermi level.", "hole_barrier_eV": "The Fermi level less the substrate's valence edge.", "work_of_separation_J_per_m2": "The energy to part the interface into two relaxed slabs, with the film still strained.", "shortest_distance_across_A": "The shortest distance between an atom of the substrate and one of the film.", "interface_dipole_eV": "How far joining raises the film's levels against the substrate's, from where a common vacuum level puts them."}, "search": ["the learned potential PET-MAD, with D3's dispersion, relaxed 32 placings, and has a work of separation of 0.83 J/m² for this one", "LaBr₃ ends, before relaxing and in one cell of its face, in Br, Br at 0.4 Å, LaBr at 1.3 Å, LaBr at 2.1 Å", "PaAs ends, before relaxing and in one cell of its face, in PaAs, PaAs at 2.9 Å"], "other_endings": [], "bonding": "shortest distance across 2.87 Å (Pa–Br, the film's atom first); contacts within 1.17 times their covalent radii and 0.7 Å of both atoms' shortest: Pa–Br 4.6 per nm² at 2.87–3.15 Å, As–La 1.5 per nm² at 3.31 Å", "structure": {"cell_A": [[7.973, 0.0, 0.0], [3.987, 8.25, 0.0], [0.0, 0.0, 43.2]], "symbols": "Br Br Br La La Br Br Br Br Br Br La La Br Br Br Br Br Br La La Br Br Br Br Br Br La La Br Br Br Br Br Br La La Br Br Br Pa As Pa As Pa As Pa As Pa As Pa As Pa As Pa As Pa As Pa As Pa As Pa As Pa As Pa As Pa As Pa As", "substrate_atoms": 40, "positions_from_the_learned_potential_A": [[10.12, 4.46, 6.75], [0.5, 0.73, 6.86], [6.81, 5.68, 7.43], [4.01, 6.22, 8.26], [8.0, 3.1, 8.71], [4.86, 3.25, 8.96], [6.68, 0.31, 9.76], [9.82, 5.11, 10.21], [2.07, 1.53, 10.44], [5.3, 6.29, 10.98], [7.13, 3.33, 11.71], [3.99, 3.62, 11.91], [7.97, 0.47, 12.53], [4.83, 0.77, 12.73], [10.7, 6.06, 13.49], [1.88, 2.6, 13.92], [6.09, 7.29, 14.29], [5.25, 3.83, 14.73], [7.13, 0.86, 15.49], [3.99, 1.16, 15.68], [3.99, 6.25, 16.31], [8.82, 6.55, 16.51], [2.73, 3.59, 17.27], [1.88, 0.13, 17.7], [6.09, 4.82, 18.07], [5.25, 1.36, 18.5], [11.11, 6.64, 19.27], [7.97, 6.94, 19.46], [4.01, 3.75, 20.0], [8.85, 4.07, 20.26], [2.69, 1.06, 21.15], [5.93, 5.81, 21.46], [6.16, 2.19, 21.81], [9.26, 7.04, 22.6], [3.18, 4.14, 22.99], [8.0, 4.34, 23.09], [3.93, 1.16, 23.88], [1.27, 2.1, 24.83], [6.35, 6.75, 24.77], [5.94, 3.03, 25.0], [3.84, 4.78, 36.07], [1.84, 2.7, 36.45], [1.85, 2.74, 33.44], [3.84, 4.81, 33.33], [3.85, 4.8, 30.47], [1.85, 2.74, 30.57], [1.84, 2.67, 27.75], [3.81, 4.77, 27.49], [7.83, 4.78, 36.07], [5.83, 2.7, 36.45], [5.84, 2.74, 33.44], [7.82, 4.81, 33.33], [7.83, 4.79, 30.49], [5.83, 2.73, 30.62], [5.84, 2.71, 27.82], [7.87, 4.74, 27.54], [3.84, 0.65, 36.07], [5.83, 6.83, 36.45], [5.84, 6.87, 33.44], [3.84, 0.68, 33.33], [3.83, 0.67, 30.43], [5.83, 6.86, 30.55], [5.86, 6.8, 27.69], [3.88, 0.65, 27.36], [7.83, 0.65, 36.07], [9.81, 6.83, 36.45], [9.82, 6.87, 33.44], [7.82, 0.68, 33.33], [7.84, 0.68, 30.49], [9.82, 6.87, 30.61], [9.83, 6.81, 27.86], [7.8, 0.57, 27.57]], "relaxed_positions_A": [[10.12, 4.46, 6.75], [0.5, 0.73, 6.86], [6.81, 5.68, 7.43], [4.01, 6.22, 8.26], [8.0, 3.1, 8.71], [4.86, 3.25, 8.96], [6.68, 0.31, 9.76], [9.82, 5.11, 10.21], [2.07, 1.53, 10.44], [5.3, 6.29, 10.98], [7.13, 3.33, 11.71], [3.99, 3.62, 11.91], [7.97, 0.47, 12.53], [4.83, 0.77, 12.73], [10.7, 6.06, 13.49], [1.88, 2.6, 13.92], [6.09, 7.29, 14.29], [5.25, 3.83, 14.73], [7.13, 0.86, 15.49], [3.99, 1.16, 15.68], [3.99, 6.25, 16.31], [8.82, 6.55, 16.51], [2.73, 3.59, 17.27], [1.88, 0.13, 17.7], [6.09, 4.82, 18.07], [5.25, 1.36, 18.5], [11.11, 6.64, 19.27], [7.97, 6.94, 19.46], [4.01, 3.74, 20.11], [8.84, 4.09, 20.27], [2.7, 1.07, 21.14], [5.89, 5.86, 21.41], [6.17, 2.26, 21.77], [9.26, 7.11, 22.53], [3.16, 4.19, 23.02], [7.97, 4.42, 23.17], [3.88, 1.17, 24.02], [1.15, 2.04, 24.7], [6.34, 6.77, 24.67], [5.88, 3.13, 24.94], [3.86, 4.74, 36.06], [1.86, 2.66, 36.44], [1.87, 2.7, 33.43], [3.85, 4.77, 33.31], [3.86, 4.76, 30.45], [1.87, 2.71, 30.54], [1.84, 2.68, 27.7], [3.83, 4.78, 27.46], [7.84, 4.74, 36.06], [5.84, 2.66, 36.44], [5.85, 2.7, 33.43], [7.84, 4.77, 33.31], [7.84, 4.77, 30.44], [5.85, 2.7, 30.6], [5.85, 2.73, 27.79], [7.88, 4.77, 27.45], [3.86, 0.61, 36.06], [5.84, 6.79, 36.44], [5.85, 6.83, 33.43], [3.85, 0.64, 33.31], [3.85, 0.64, 30.39], [5.85, 6.83, 30.55], [5.88, 6.82, 27.69], [3.88, 0.66, 27.29], [7.84, 0.61, 36.06], [9.83, 6.79, 36.44], [9.84, 6.83, 33.43], [7.84, 0.64, 33.31], [7.85, 0.64, 30.46], [9.84, 6.83, 30.58], [9.84, 6.83, 27.8], [7.83, 0.61, 27.52]], "largest_force_eV_per_A": 0.046}, "run_times": ["structure search with the learned potential PET-MAD and D3 (72 atoms): 140 s on 16 vCPUs (AMD EPYC).", "r²SCAN+rVV10 potentials and edges of a bulk crystal in our DFT code (8 atoms): 8 s on 16 vCPUs (AMD EPYC).", "HSE06 band edges of a bulk crystal in our DFT code (8 atoms): 10 s on 16 vCPUs (AMD EPYC).", "r²SCAN+rVV10 relaxation of a slab in our DFT code, 2 runs (32 to 72 atoms): 73 to 1,605 s each on 16 vCPUs (AMD EPYC).", "r²SCAN+rVV10 single point of a slab in our DFT code, 2 runs (32 to 72 atoms): 125 to 2,615 s each on 16 vCPUs (AMD EPYC).", "r²SCAN+rVV10 relaxation of a slab in our DFT code (40 atoms): 44 s on 16 vCPUs (Intel Xeon).", "r²SCAN+rVV10 single point of a slab in our DFT code (40 atoms): 34 s on 16 vCPUs (AMD EPYC)."]}